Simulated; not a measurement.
{"series": "Wet etching by F⁻, with 3 further water molecules: Si–H, with OH or GeH₃ on the centre", "what_changes": "the number of GeH₃ groups on the centre", "about": "These values are gathered from the members' own records, and the series may have further members that aren't given here. A pair of members is compared in the methods that have both. The methods disagree on it if two put it in opposite orders, each by more than any stated margin, and it's otherwise too close to tell if one is within that margin. Signs are counted likewise. A percentage is null where the mean size is within the margin. Agreement between methods doesn't show that they're right.", "quantities": [{"quantity": "the free-energy barrier at 25 °C, in kJ/mol, as the largest rise from the separate reactants, their complex or an intermediate", "methods_and_checks": ["Each cluster is a free molecule, whose name gives the bond that breaks after a dash, or as atoms 1 and 2 of its SMILES, and one step's rate isn't a film's etch rate. The functionals' values are def2-TZVPD single points by PySCF 2.15.1, in SMD water unless another continuum is named, on B3LYP-D4's structures, which a learned potential proposed, and with B3LYP-D4's vibrations. Any CCSD(T) is Psi4 1.11's DLPNO, with MP2's correction to the basis limit and ωB97M-V's solvation. The separate reactants are the cluster alone, and the etchant with its waters, each at 1 mol/L but for water, which is pure. Every method's barrier is along the path whose top is the lowest found by ωB97M-V, though it may start from a minimum beside that path, and every method's highest free energy is on that same path, which needn't be the lowest by the other methods. These calculations missed their check against measurements. ωB97M-V's barriers are 13 kJ/mol (17%) off on average for molecules in water, and order 49 of 53 clearly different pairs rightly, but its differences are about as far off as the measured ones are large. Against films' etch rates it's 27 kJ/mol (30%) off for Si, Ge and their compounds, and 44 (54%) too low for metals' oxides. It orders only 24 of 35 clear pairs of films rightly, and wrongly makes nitride faster than silica in dilute HF, and Ge slower than Si in H₂O₂."], "members": [{"member": "Si(OH)₃–H", "note": "Associative.", "ωB97M-V": 73.9, "PBE0-D3(BJ)": 66.4, "r²SCAN-D4": 55.9, "LC-ωPBE-D3(BJ)": 83.2, "CCSD(T)": 80.9, "ωB97M-V in C-PCM": 67.7}, {"member": "Si(GeH₃)(OH)₂–H", "note": "Associative.", "ωB97M-V": 69.1, "PBE0-D3(BJ)": 66.9, "r²SCAN-D4": 54.6, "LC-ωPBE-D3(BJ)": 80.5, "CCSD(T)": 80.1, "ωB97M-V in C-PCM": 58.5}, {"member": "Si(GeH₃)₂(OH)–H", "note": "Associative. Its record lists a doubt.", "ωB97M-V": 88.0, "PBE0-D3(BJ)": 89.3, "LC-ωPBE-D3(BJ)": 99.2, "ωB97M-V in C-PCM": 82.3}, {"member": "Si(GeH₃)₃–H", "note": "Associative.", "ωB97M-V": 128.5, "PBE0-D3(BJ)": 121.2, "r²SCAN-D4": 110.7, "LC-ωPBE-D3(BJ)": 134.0, "ωB97M-V in C-PCM": 124.8}]}, {"quantity": "the path's highest free energy above the separate reactants at 25 °C, in kJ/mol", "methods_and_checks": ["Each cluster is a free molecule, whose name gives the bond that breaks after a dash, or as atoms 1 and 2 of its SMILES, and one step's rate isn't a film's etch rate. The functionals' values are def2-TZVPD single points by PySCF 2.15.1, in SMD water unless another continuum is named, on B3LYP-D4's structures, which a learned potential proposed, and with B3LYP-D4's vibrations. Any CCSD(T) is Psi4 1.11's DLPNO, with MP2's correction to the basis limit and ωB97M-V's solvation. The separate reactants are the cluster alone, and the etchant with its waters, each at 1 mol/L but for water, which is pure. Every method's barrier is along the path whose top is the lowest found by ωB97M-V, though it may start from a minimum beside that path, and every method's highest free energy is on that same path, which needn't be the lowest by the other methods. These calculations missed their check against measurements. ωB97M-V's barriers are 13 kJ/mol (17%) off on average for molecules in water, and order 49 of 53 clearly different pairs rightly, but its differences are about as far off as the measured ones are large. Against films' etch rates it's 27 kJ/mol (30%) off for Si, Ge and their compounds, and 44 (54%) too low for metals' oxides. It orders only 24 of 35 clear pairs of films rightly, and wrongly makes nitride faster than silica in dilute HF, and Ge slower than Si in H₂O₂."], "members": [{"member": "Si(OH)₃–H", "ωB97M-V": 73.9, "PBE0-D3(BJ)": 66.4, "r²SCAN-D4": 55.9, "LC-ωPBE-D3(BJ)": 83.2, "CCSD(T)": 80.9, "ωB97M-V in C-PCM": 67.7}, {"member": "Si(GeH₃)(OH)₂–H", "ωB97M-V": 69.1, "PBE0-D3(BJ)": 66.9, "r²SCAN-D4": 54.6, "LC-ωPBE-D3(BJ)": 80.5, "CCSD(T)": 80.1, "ωB97M-V in C-PCM": 58.5}, {"member": "Si(GeH₃)₂(OH)–H", "ωB97M-V": 88.0, "PBE0-D3(BJ)": 89.3, "LC-ωPBE-D3(BJ)": 99.2, "ωB97M-V in C-PCM": 82.3}, {"member": "Si(GeH₃)₃–H", "ωB97M-V": 128.5, "PBE0-D3(BJ)": 121.2, "r²SCAN-D4": 110.7, "LC-ωPBE-D3(BJ)": 134.0, "ωB97M-V in C-PCM": 124.8}]}]}